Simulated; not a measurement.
{"material": "Immm Na₂PtO₂(011) on R-3c AlF₃(01-12)", "family": "junctions of semiconductors and insulators", "design": {"substrate": "AlF3", "film": "Na2PtO2", "fit": 1}, "method": "One abrupt interface between two stoichiometric slabs in vacuum, at 0 K, with the film strained to the substrate. Indices are on the axes of each space group's standard setting. Each crystal was relaxed beforehand in r²SCAN+rVV10 in VASP. The learned potential PET-MAD ranked its faces and endings, and with D3 chose the arrangement, and but for magnetic metals and some other magnets set the film's thinning and inner displacements and each slab's far face, which DFT holds as they are. r²SCAN+rVV10 in our DFT code (PAW, 480 eV, dipole correction) relaxed up to 6 Å on each side of the interface, and the same atoms of each slab alone, for up to three pairs of endings. The values are those of the pair with the highest work of separation less the cost of its two cuts, which is the potential's less what the bare slabs gain in DFT. Band edges are those of the unstrained bulk crystals in HSE06, plus any spin–orbit shift from r²SCAN in VASP, lined up by the atoms' potentials in each slab's middle, and followed to the interface along any field there.", "check_against_measurements": {"summary": "The valence offsets were compared with published measurements on 103 pairs, whatever face was measured, and the conduction offsets on 40, many of them derived from measured gaps. They were 0.91 and 0.93 eV off (root mean square). Half of the valence offsets were within 0.38 eV, but 19 missed by over 1 eV, and the worst by 3.9 eV. Sorted afterwards, those with a face that is said to be made neutral by a partly filled plane, or with a warning of a field, did no better than predicting no change, and those with a gap of over 6 eV were about 1.2 eV off. The work and the dipole are unchecked. About a fifth of the library was added after this comparison: most of its magnets, ordered alloys and semimetals, every crystal of over 24 atoms, and those with Pr, Nd or a noble gas.", "properties": {"valence offset": {"bar": "missed, with a mean error in a change of 0.92 eV, against a bar of 0.35 and 1.76 for predicting no change", "least_change_taken_as_resolved": "0.95 eV"}, "conduction offset": {"bar": "missed, with a mean error in a change of 0.70 eV, against a bar of 0.35 and 1.42 for predicting no change", "least_change_taken_as_resolved": "0.95 eV"}}}, "known_limit": "Our DFT code often warns that a k-mesh, which is shifted off Γ, lacks the crystal's symmetry. For 107 bulk crystals with that warning, the HSE06 gaps were within 0.1 eV of VASP's. Its effect on the slabs is untested.", "warnings": ["Nothing tests how far the two crystals would react in time, or whether this interface could be grown. Other faces, endings or oxygen contents can give very different values."], "caution": "Some of these results are doubtful; see the notes after them.", "substrate": {"formula": "AlF3", "space_group": "R-3c", "lattice_lengths_A": [4.795, 4.795, 12.48], "face": "(01-12)", "cells_in_the_ending": 1, "outer_planes_before_relaxing": "F, F₂ at 1.4 Å, Al₂ at 1.7 Å, F₂ at 2.1 Å (the cut goes through a plane of F₂, and leaves it partly filled, with F)", "on_the_relaxed_bare_face": "each element's outermost atom lies at a depth of 0.0 Å for F and 1.6 Å for Al", "hse06_gap_eV": 10.75, "r2scan_rvv10_gap_without_spin_orbit_coupling_eV": 9.22, "spin_orbit_coupling_included": false, "bare_ionisation_energy_eV": 13.55, "bare_electron_affinity_eV": 2.8}, "film": {"formula": "Na2PtO2", "space_group": "Immm", "lattice_lengths_A": [3.136, 4.539, 9.351], "face": "(011)", "cells_in_the_ending": 1, "outer_planes_before_relaxing": "Na, O at 0.7 Å, Pt at 1.3 Å, O at 1.9 Å", "on_the_relaxed_bare_face": "each element's outermost atom lies at a depth of 0.0 Å for Na, 0.6 Å for O and 1.2 Å for Pt", "note": "The lattice lengths are the unstrained crystal's, and the bare levels the strained film's.", "hse06_gap_eV": 3.19, "r2scan_rvv10_gap_without_spin_orbit_coupling_eV": 1.97, "spin_orbit_coupling_included": true, "bare_ionisation_energy_eV": 3.16, "bare_electron_affinity_eV": -0.03}, "fit": "3 cells of Na₂PtO₂(011) on 2 of AlF₃(01-12), with [31-1] along [20-2-1], in 47.9 Å² and 171 atoms; the film is strained by +1.9% and −3.9% in the plane and +2.3% along its normal", "values": {"valence_offset_eV": 9.11, "conduction_offset_eV": 1.55, "work_of_separation_J_per_m2": 0.42, "shortest_distance_across_A": 2.12, "interface_dipole_eV": -1.28, "alignment": "staggered (type II), with the lower conduction edge in AlF₃ and the higher valence edge in Na₂PtO₂"}, "standard_errors": {}, "definitions": {"valence_offset_eV": "The film's valence edge less the substrate's.", "conduction_offset_eV": "The film's conduction edge less the substrate's.", "work_of_separation_J_per_m2": "The energy to part the interface into two relaxed slabs, with the film still strained.", "shortest_distance_across_A": "The shortest distance between an atom of the substrate and one of the film.", "interface_dipole_eV": "How far joining raises the film's levels against the substrate's, from where a common vacuum level puts them."}, "search": ["the learned potential PET-MAD, with D3's dispersion, relaxed 32 placings, and has a work of separation of 0.87 J/m² for this one", "AlF₃ ends, before relaxing and in one cell of its face, in F, F₂ at 1.4 Å, Al₂ at 1.7 Å, F₂ at 2.1 Å (the cut goes through a plane of F₂, and leaves it partly filled, with F)", "Na₂PtO₂ ends, before relaxing and in one cell of its face, in Na, O at 0.7 Å, Pt at 1.3 Å, O at 1.9 Å"], "other_endings": [], "bonding": "shortest distance across 2.12 Å (Na–F, the film's atom first); contacts within 1.17 times their covalent radii and 0.7 Å of both atoms' shortest: Na–F 6.3 per nm² at 2.12–2.42 Å", "structure": {"cell_A": [[4.795, 4.997, 0.0], [-4.795, 4.997, 0.0], [0.0, 0.0, 56.0]], "symbols": "F F F Al Al F F F F F F Al Al F F F F F F Al Al F F F F F F Al Al F F F F F F Al Al F F F F F F Al Al F F F F F F Al Al F F F F F F Al Al F F F F F F Al Al F F F F F F Al Al F F F F F F Al Al F F F F F F Al Al F F F Na O Pt O Na Na O Pt O Na Na O Pt O Na Na O Pt O Na Na O Pt O Na Na O Pt O Na Na O Pt O Na Na O Pt O Na Na O Pt O Na Na O Pt O Na Na O Pt O Na Na O Pt O Na Na O Pt O Na Na O Pt O Na Na O Pt O Na", "substrate_atoms": 96, "positions_from_the_learned_potential_A": [[-0.48, 6.12, 7.05], [1.52, 2.05, 8.44], [1.11, 4.5, 8.38], [0.03, 5.98, 8.64], [2.39, 3.46, 8.98], [3.43, 4.88, 9.1], [-0.94, 7.48, 9.15], [1.85, 3.39, 10.63], [0.47, 0.88, 10.49], [3.83, 4.3, 11.93], [-1.44, 6.81, 11.93], [2.4, 3.29, 12.33], [0.01, 5.79, 12.25], [0.96, 2.27, 12.65], [1.44, 4.77, 12.65], [-0.48, 5.69, 14.03], [2.88, 3.19, 14.03], [1.44, 1.61, 15.4], [0.96, 4.11, 15.4], [-0.0, 5.59, 15.75], [2.4, 3.09, 15.75], [3.35, 4.57, 16.1], [-0.96, 7.07, 16.1], [1.91, 2.99, 17.48], [-4.31, 5.49, 17.48], [-0.96, 8.91, 18.86], [-1.44, 6.41, 18.86], [2.4, 2.89, 19.21], [-0.0, 5.39, 19.21], [0.96, 1.88, 19.56], [1.44, 4.38, 19.56], [-0.48, 5.29, 20.94], [-1.91, 7.79, 20.94], [-3.32, 6.2, 22.32], [0.97, 3.69, 22.34], [0.02, 5.19, 22.61], [2.42, 2.68, 22.66], [3.39, 4.16, 23.07], [-0.94, 6.66, 23.07], [1.9, 2.58, 24.46], [-4.2, 5.11, 24.34], [-0.98, 8.56, 25.77], [-1.44, 5.96, 25.8], [-2.41, 7.48, 26.19], [-4.75, 4.99, 25.95], [0.92, 1.4, 26.57], [1.33, 3.96, 26.6], [-1.84, 7.41, 27.79], [-0.48, 1.12, 7.05], [1.52, 7.04, 8.44], [-3.69, 4.5, 8.38], [0.03, 0.99, 8.64], [-2.4, 3.46, 8.98], [-1.37, 4.88, 9.1], [-0.94, 2.48, 9.15], [-2.94, 3.39, 10.63], [0.47, 5.88, 10.49], [-0.96, 4.3, 11.93], [-1.44, 1.81, 11.93], [-2.39, 3.29, 12.33], [0.01, 0.79, 12.25], [0.96, 7.27, 12.65], [-3.35, 4.77, 12.65], [-0.48, 0.69, 14.03], [-1.91, 3.19, 14.03], [1.44, 6.61, 15.4], [-3.84, 4.11, 15.4], [-0.0, 0.59, 15.75], [-2.4, 3.09, 15.75], [-1.44, 4.57, 16.1], [-0.96, 2.07, 16.1], [1.91, 7.99, 17.48], [0.48, 5.49, 17.48], [-0.96, 3.91, 18.86], [3.35, 6.41, 18.86], [-2.4, 2.89, 19.21], [-0.0, 0.4, 19.21], [0.96, 6.87, 19.56], [-3.35, 4.38, 19.56], [4.31, 5.29, 20.94], [-1.91, 2.8, 20.94], [1.47, 6.2, 22.35], [0.97, 8.68, 22.37], [0.02, 0.19, 22.6], [-2.36, 2.68, 22.68], [-1.41, 4.16, 23.09], [-0.93, 1.66, 23.07], [1.96, 7.57, 24.52], [0.59, 5.08, 24.35], [-1.0, 3.56, 25.95], [3.36, 5.96, 25.94], [2.36, 7.47, 26.29], [0.03, 4.99, 25.97], [0.88, 6.4, 26.61], [-3.5, 3.95, 26.62], [-1.99, 2.39, 27.96], [-3.62, 4.09, 48.95], [-0.42, 0.61, 48.38], [1.17, 1.72, 47.71], [-0.42, 2.83, 47.06], [-0.43, 9.4, 46.39], [-0.41, 2.25, 44.85], [1.18, 3.83, 44.21], [-3.61, 4.93, 43.54], [-0.41, 1.03, 42.88], [1.18, 2.57, 42.23], [4.38, 5.38, 40.69], [1.18, 1.93, 40.03], [-0.41, 3.03, 39.37], [1.19, 4.12, 38.7], [-3.61, 5.66, 38.05], [1.19, 3.47, 36.51], [-3.61, 5.02, 35.85], [-0.41, 1.12, 35.19], [1.18, 2.24, 34.56], [-0.41, 3.81, 33.87], [1.15, 1.66, 32.35], [-0.44, 3.2, 31.66], [-0.43, 9.34, 31.08], [-3.64, 5.43, 30.4], [-0.48, 1.96, 29.68], [-0.42, 4.09, 48.95], [-2.02, 5.61, 48.38], [-0.42, 6.72, 47.71], [-2.02, 7.83, 47.06], [-2.02, 4.4, 46.39], [-2.01, 7.25, 44.85], [-0.41, 8.83, 44.21], [-0.41, 4.93, 43.54], [-2.01, 6.03, 42.88], [-0.41, 7.57, 42.23], [-2.01, 5.38, 40.69], [-0.41, 6.92, 40.03], [2.78, 3.03, 39.37], [-0.41, 9.12, 38.7], [-0.41, 5.66, 38.05], [-0.41, 8.47, 36.51], [-0.41, 5.02, 35.85], [-2.01, 6.12, 35.19], [-0.41, 7.23, 34.56], [2.79, 3.8, 33.89], [-0.41, 6.65, 32.34], [2.77, 3.21, 31.72], [-2.03, 4.35, 31.06], [-0.41, 5.42, 30.38], [-2.03, 6.93, 29.83], [2.78, 4.09, 48.95], [1.18, 5.61, 48.38], [2.77, 6.72, 47.71], [1.18, 7.83, 47.06], [1.17, 4.4, 46.39], [1.18, 7.25, 44.85], [-2.01, 3.83, 44.21], [2.78, 4.93, 43.54], [1.19, 6.03, 42.88], [-2.01, 2.57, 42.23], [1.19, 5.38, 40.69], [2.78, 6.92, 40.03], [1.18, 8.02, 39.37], [-2.01, 4.12, 38.7], [2.78, 5.66, 38.05], [-2.01, 3.47, 36.51], [2.78, 5.02, 35.85], [1.18, 6.12, 35.19], [-2.01, 2.24, 34.56], [-3.61, 3.81, 33.86], [2.77, 6.66, 32.36], [1.18, 8.2, 31.66], [1.17, 4.33, 31.08], [2.77, 5.43, 30.45], [1.22, 6.95, 29.66]], "relaxed_positions_A": [[-0.48, 6.12, 7.05], [1.52, 2.05, 8.44], [1.11, 4.5, 8.38], [0.03, 5.98, 8.64], [2.39, 3.46, 8.98], [3.43, 4.88, 9.1], [-0.94, 7.48, 9.15], [1.85, 3.39, 10.63], [0.47, 0.88, 10.49], [3.83, 4.3, 11.93], [-1.44, 6.81, 11.93], [2.4, 3.29, 12.33], [0.01, 5.79, 12.25], [0.96, 2.27, 12.65], [1.44, 4.77, 12.65], [-0.48, 5.69, 14.03], [2.88, 3.19, 14.03], [1.44, 1.61, 15.4], [0.96, 4.11, 15.4], [0.0, 5.59, 15.75], [2.4, 3.09, 15.75], [3.35, 4.57, 16.1], [-0.96, 7.07, 16.1], [1.91, 2.99, 17.48], [-4.31, 5.49, 17.48], [-0.96, 8.91, 18.86], [-1.44, 6.41, 18.86], [2.4, 2.89, 19.21], [0.0, 5.39, 19.21], [0.96, 1.88, 19.56], [1.44, 4.38, 19.56], [-0.48, 5.29, 20.94], [-1.91, 7.79, 20.94], [-3.33, 6.21, 22.3], [0.97, 3.7, 22.31], [0.01, 5.19, 22.65], [2.41, 2.69, 22.7], [3.37, 4.18, 23.03], [-0.94, 6.67, 23.02], [1.92, 2.59, 24.44], [-4.24, 5.12, 24.36], [-0.98, 8.59, 25.74], [-1.43, 5.98, 25.77], [-2.38, 7.5, 26.23], [-4.76, 5.01, 26.02], [0.94, 1.44, 26.54], [1.35, 3.97, 26.53], [-1.78, 7.44, 27.79], [-0.48, 1.12, 7.05], [1.52, 7.04, 8.44], [-3.69, 4.5, 8.38], [0.03, 0.99, 8.64], [-2.4, 3.46, 8.98], [-1.37, 4.88, 9.1], [-0.94, 2.48, 9.15], [-2.94, 3.39, 10.63], [0.47, 5.88, 10.49], [-0.96, 4.3, 11.93], [-1.44, 1.81, 11.93], [-2.39, 3.29, 12.33], [0.01, 0.79, 12.25], [0.96, 7.27, 12.65], [-3.35, 4.77, 12.65], [-0.48, 0.69, 14.03], [-1.91, 3.19, 14.03], [1.44, 6.61, 15.4], [-3.84, 4.11, 15.4], [0.0, 0.59, 15.75], [-2.4, 3.09, 15.75], [-1.44, 4.57, 16.1], [-0.96, 2.07, 16.1], [1.91, 7.99, 17.48], [0.48, 5.49, 17.48], [-0.96, 3.91, 18.86], [3.35, 6.41, 18.86], [-2.4, 2.89, 19.21], [0.0, 0.4, 19.21], [0.96, 6.87, 19.56], [-3.35, 4.38, 19.56], [4.31, 5.29, 20.94], [-1.91, 2.8, 20.94], [1.46, 6.21, 22.33], [0.97, 8.7, 22.34], [0.02, 0.19, 22.65], [-2.38, 2.69, 22.72], [-1.42, 4.17, 23.04], [-0.94, 1.67, 23.03], [1.97, 7.58, 24.49], [0.54, 5.08, 24.36], [-1.0, 3.57, 25.92], [3.38, 6.0, 25.89], [2.38, 7.49, 26.32], [0.02, 5.0, 26.03], [0.9, 6.43, 26.55], [-3.47, 3.96, 26.58], [-1.97, 2.38, 27.95], [-3.63, 4.1, 48.94], [-0.43, 0.62, 48.37], [1.16, 1.73, 47.7], [-0.43, 2.84, 47.05], [-0.44, 9.41, 46.38], [-0.43, 2.26, 44.84], [1.17, 3.84, 44.2], [-3.62, 4.94, 43.53], [-0.42, 1.04, 42.87], [1.17, 2.58, 42.22], [4.37, 5.39, 40.68], [1.17, 1.94, 40.02], [-0.43, 3.03, 39.36], [1.17, 4.13, 38.69], [-3.62, 5.67, 38.04], [1.17, 3.48, 36.5], [-3.62, 5.03, 35.84], [-0.43, 1.13, 35.18], [1.17, 2.25, 34.53], [-0.42, 3.81, 33.85], [1.15, 1.63, 32.33], [-0.45, 3.21, 31.64], [-0.44, 9.31, 30.99], [-3.65, 5.42, 30.27], [-0.49, 1.96, 29.72], [-0.43, 4.1, 48.94], [-2.03, 5.62, 48.37], [-0.44, 6.72, 47.7], [-2.03, 7.84, 47.05], [-2.04, 4.41, 46.38], [-2.02, 7.26, 44.84], [-0.43, 8.84, 44.2], [-0.43, 4.94, 43.53], [-2.02, 6.04, 42.87], [-0.43, 7.58, 42.22], [-2.02, 5.39, 40.68], [-0.43, 6.93, 40.02], [2.77, 3.03, 39.36], [-0.42, 9.13, 38.69], [-0.43, 5.67, 38.04], [-0.42, 8.48, 36.5], [-0.43, 5.03, 35.84], [-2.02, 6.12, 35.18], [-0.42, 7.24, 34.53], [2.77, 3.8, 33.87], [-0.42, 6.63, 32.32], [2.76, 3.22, 31.69], [-2.03, 4.33, 30.96], [-0.42, 5.41, 30.27], [-2.04, 6.94, 29.84], [2.77, 4.1, 48.94], [1.16, 5.62, 48.37], [2.76, 6.72, 47.7], [1.16, 7.84, 47.05], [1.16, 4.41, 46.38], [1.17, 7.26, 44.84], [-2.02, 3.84, 44.2], [2.77, 4.94, 43.53], [1.17, 6.04, 42.87], [-2.02, 2.58, 42.22], [1.17, 5.39, 40.68], [2.77, 6.93, 40.02], [1.17, 8.03, 39.36], [-2.02, 4.13, 38.69], [2.77, 5.67, 38.04], [-2.02, 3.48, 36.5], [2.77, 5.03, 35.84], [1.17, 6.12, 35.18], [-2.02, 2.25, 34.54], [-3.62, 3.81, 33.85], [2.76, 6.64, 32.34], [1.18, 8.2, 31.63], [1.16, 4.31, 30.99], [2.76, 5.42, 30.35], [1.21, 6.95, 29.71]], "largest_force_eV_per_A": 0.075}, "notes_on_the_results": {"warnings": ["AlF₃'s bare levels, and so the dipole, are those of its partly filled plane, and may be far from a real surface's. So may the line-up, where the crystals hardly bond.", "The joined cell has next to no gap in r²SCAN, so the offsets depend on how the states there are filled."]}, "run_times": ["structure search with the learned potential PET-MAD and D3 (171 atoms): 346 s on 16 vCPUs (Intel Xeon).", "r²SCAN+rVV10 potentials and edges of a bulk crystal in our DFT code, 2 runs (5 to 8 atoms): 5 to 9 s each on 16 vCPUs (AMD EPYC).", "HSE06 band edges of a bulk crystal in our DFT code, 2 runs (5 to 8 atoms): 7 to 10 s each on 16 vCPUs (AMD EPYC, Intel Xeon).", "r²SCAN+rVV10 relaxation of a slab in our DFT code, 3 runs (75 to 171 atoms): 60 to 375 s each on 16 vCPUs (AMD EPYC).", "r²SCAN+rVV10 single point of a slab in our DFT code, 3 runs (75 to 171 atoms): 68 to 237 s each on 16 vCPUs (AMD EPYC)."]}